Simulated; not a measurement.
{"property": "energy of slip along a plane", "host": "ZnTe", "host_structure": "zinc-blende", "slip": "slip by 1/6[1 1 -2] on (1 1 1), in the glide set", "condition": "10×10²⁰ free holes per cm³", "series": ["The slip by 1/6[1 1 -2] on (1 1 1), in the glide set in zinc-blende ZnTe, by free carriers"], "definition": "It's the generalised stacking-fault energy: the excess over the perfect crystal, for each unit of area, as the crystal above a plane slips on that below. Its highest value is the unstable fault energy, and isn't a dislocation's Peierls barrier. On the straight path the atoms and the cell relax only along the normal. No atom relaxes along the vector, and the plane keeps its smallest cell, so a lower route may exist. The carriers have a uniform background of opposite charge in place of dopants, in the neutral crystal's lattice. The smearing weakens their binding, and a deep level can draw only on the carriers of this short cell.", "method": "r²SCAN, with plane waves and PAW, in a leaning periodic cell of 12 atoms with no vacuum, and one slip plane in its 21 Å. The learned potential PET-MAD mapped 99 shifts, up to 0.9 Å to either side of the straight path, in the unstrained neutral crystal. It found no route over 4% lower, and r²SCAN's top fell by under 2% when it was shaken and freed sideways. The plane waves faded out smoothly about a cutoff of 360 eV, with Gaussian smearing of 0.1 eV, and energies are taken to zero width. It was relaxed on 9×9×1 k-points, and its energy is on 19×19×2. The DFT code's search for lower electronic states ran on each final structure, and included magnetic ones. HSE06, PBEsol and LDA repeated the highest points and the end as single points on r²SCAN's structures, at 300, 300 and 300 eV. The structures were scaled by 0.992 for PBEsol and 0.981 for LDA, which brings the pure host to that functional's own volume. HSE06 took the coarser mesh, and its energies add r²SCAN's change from that to the finer one. There is no spin–orbit coupling, and no vibration or temperature. Neighbours are listed out to 3.23 Å, or to 1.22 times the nearest one's distance if that is more.", "known_errors": "The energy of slip hasn't been checked against measurements. Cells half as long again moved six curves' tops by 0.3% on average. A search on a wider grid, with about four times the points, found no lower unbroken path for any of 20 curves drawn at random. The effect of strain or of carriers hasn't been checked against measurements.", "geometry_r2SCAN": {"vector_in_the_printed_cells_ang": [2.162, 1.248, 0.0], "its_length_ang": 2.496, "gap_between_the_atomic_planes_ang": 0.883}, "straight_path": {"highest_energy_mJ_per_m2": {"r2SCAN": 511, "HSE06": 485, "PBEsol": 555, "LDA": 615}, "agreement": "The methods agree on the sign. They span 130, or 24% of their mean size.", "its_share_of_the_vector": 0.5, "steepest_slope_r2SCAN_GPa": 7.25, "curve_r2SCAN": {"share_of_the_vector": [0.1, 0.2, 0.3, 0.4, 0.5, 0.6, 0.7, 0.8, 0.9, 1.0], "energy_mJ_per_m2": [107, 282, 415, 488, 511, 491, 422, 294, 124, 21.9], "restoring_stress_GPa": [6.77, 6.5, 4.12, 1.9, 0.06, -1.76, -3.96, -6.29, -6.56, 0.0], "expansion_along_the_normal_ang": [0.09, 0.19, 0.28, 0.34, 0.36, 0.35, 0.3, 0.21, 0.12, 0.06], "shortest_distance_across_the_plane_ang": ["Te–Zn 2.57", "Te–Zn 2.54", "Te–Zn 2.54", "Te–Zn 2.54", "Te–Zn 2.54", "Te–Zn 2.54", "Te–Zn 2.54", "Te–Zn 2.55", "Te–Zn 2.58", "Te–Zn 2.65"]}, "at_the_highest_point_r2SCAN": {"on_the_coarser_mesh_mJ_per_m2": 502, "nearest_inequivalent_atoms": [{"element": "Te", "height_ang": -4.18, "neighbours_ang": "3 Zn at 2.641, 1 Zn at 2.655", "bader_charge_e": -0.56}, {"element": "Zn", "height_ang": -3.32, "neighbours_ang": "3 Te at 2.641, 1 Te at 2.657", "bader_charge_e": 0.63}, {"element": "Te", "height_ang": -0.66, "neighbours_ang": "2 Zn at 2.535, 1 Zn at 2.657", "bader_charge_e": -0.54}, {"element": "Zn", "height_ang": 0.66, "neighbours_ang": "2 Te at 2.535, 1 Te at 2.578", "bader_charge_e": 0.61}, {"element": "Te", "height_ang": 3.24, "neighbours_ang": "1 Zn at 2.578, 3 Zn at 2.654", "bader_charge_e": -0.57}, {"element": "Zn", "height_ang": 4.14, "neighbours_ang": "1 Te at 2.625, 3 Te at 2.654", "bader_charge_e": 0.62}], "cell_ang": [[4.323, 0.0, 0.0], [2.162, 3.744, 0.0], [1.081, 0.624, 21.545]], "atoms_ang": ["Zn 2.162 1.248 0.326", "Te 2.162 1.248 2.971", "Zn 4.323 2.496 3.851", "Te 4.323 2.496 6.506", "Zn 6.485 3.744 7.367", "Te 6.485 3.744 10.024", "Zn 3.243 1.872 11.349", "Te 3.243 1.872 13.927", "Zn 5.404 3.120 14.829", "Te 5.404 3.120 17.454", "Zn 1.081 0.624 18.345", "Te 1.081 0.624 20.983"]}}, "energy_at_the_straight_path's_end_mJ_per_m2": {"r2SCAN": 21.9, "PBEsol": 21.0, "LDA": 23.4}, "perfect_crystal_r2SCAN": {"space_group": "F-43m (216)", "unstrained_cell_to_which_the_indices_refer": {"a_ang": 6.114, "b_ang": 6.114, "c_ang": 6.114, "alpha": 90.0, "beta": 90.0, "gamma": 90.0}, "bulk_modulus_at_fixed_shape_and_sites_GPa": 50, "unstrained_gap_eV": 1.8, "atoms": [{"element": "Zn", "neighbours_ang": "4 Te at 2.648", "bader_charge_e": 0.61}, {"element": "Te", "neighbours_ang": "4 Zn at 2.648", "bader_charge_e": -0.56}]}, "run_times": ["r²SCAN relaxation of the perfect crystal, in the DFT code (2 atoms): 9 s on 8 vCPUs (AMD EPYC).", "a search of paths of slip on the learned potential PET-MAD (8 atoms): 20 s on 16 vCPUs (AMD EPYC).", "r²SCAN single points of the perfect crystal, in the DFT code (12 atoms): 146 s on 8 vCPUs (Intel Xeon).", "r²SCAN relaxations and single points along a slip, in the DFT code, 2 runs (12 atoms): 405 to 1,199 s each on 16 vCPUs (Intel Xeon 6975P-C, Intel Xeon Platinum 8488C).", "HSE06 single points on r²SCAN's structures, in the DFT code (12 atoms): 575 s on 16 vCPUs (Intel Xeon).", "PBEsol search for the perfect crystal's volume, in the DFT code (2 atoms): 5 s on 8 vCPUs (AMD EPYC).", "PBEsol single points on r²SCAN's structures, in the DFT code (12 atoms): 111 s on 16 vCPUs (Intel Xeon 6975P-C).", "LDA search for the perfect crystal's volume, in the DFT code (2 atoms): 3 s on 8 vCPUs (AMD EPYC).", "LDA single points on r²SCAN's structures, in the DFT code (12 atoms): 154 s on 16 vCPUs (Intel Xeon Platinum 8375C)."]}